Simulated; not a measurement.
{"formula": "BaNiGa", "space_group": "P2_1/c", "property": "plasma frequency and Fermi velocity", "method": {"name": "r²SCAN", "program": "The DFT code and BoltzTraP2 26.3.1", "known_error": "In our tests on 28 metals, its plasma frequencies missed the measured ones by 13% in the median and were mostly too high, most of all in the magnets Fe and FeSn, at 1.7 and 2.6 times the measured."}, "notes": ["BoltzTraP2 interpolated the bands from 1454 irreducible k-points. The sums over the Fermi surface are at 300 K, without spin–orbit coupling. The plasma frequency is Drude's, unscreened. All electrons are taken to have one mean free path λ, which isn't calculated. Correlations that make electrons heavier are left out."], "structure": {"cell": {"a": 6.768, "b": 6.807, "c": 7.89, "beta": 123.09}, "sites": [["Ba", "4e", 0.1867, 0.1337, 0.3938], ["Ni", "4e", 0.3937, 0.5997, 0.3402], ["Ga", "4e", 0.3443, 0.6593, 0.6108]], "relaxed_in": "r²SCAN", "starting_structure": "a guess, made by putting other elements into another crystal's structure, and relaxing or resizing it with learned potentials"}, "values": {"plasma_frequency_eV": 2.15, "rms_fermi_velocity_1e5_m_per_s": 2.61, "resistivity_times_mean_free_path_1e-16_ohm_m2": 29.5, "lowest_plasma_frequency_eV": 1.75, "highest_plasma_frequency_eV": 2.38, "resistivity_times_mean_free_path_along_best_axis_1e-16_ohm_m2": 24.2, "resistivity_times_mean_free_path_along_worst_axis_1e-16_ohm_m2": 42.0}, "ground_state": {"method": "r²SCAN", "program": "dft", "energy_above_hull_meV_per_atom": 0, "magnetic_order": "none"}, "notes_on_the_results": {"notes": ["The plasma frequency is 2.38 eV at 6° from the normal to the ab plane, 2.27 along b and 1.75 at 6° from a, with a root mean square of 2.15. On their own k-mesh, these sums have 0.66 states per eV and atom at the Fermi level.", "The resistivity times λ is 24.2 × 10⁻¹⁶ Ω m² at 5° from the normal to the ab plane, 27.4 along b and 42.0 at 5° from a, with a harmonic mean of 29.5.", "The remaining notes are on the crystal's structure and ground state.", "An estimate puts this formula's other structure higher. It rests on a stored DFT result in the DFT code's r²SCAN+rVV10, shifted by a fit to the scale of the DFT code's r²SCAN. Only the shift depends on a structure that a learned potential relaxed."]}, "run_times": {"this_property": ["r²SCAN single point with band energies, 8 runs (12 atoms, 150 k-points): from 13 s (bands at 75 k-points) to 32 s (bands at 727 k-points) on 16 vCPUs (AMD EPYC), summing to 3.2 min.", "BoltzTraP2, band interpolation and Boltzmann transport, 4 runs (12 atoms, 7 bands): from 2 s (75 irreducible k-points) to 9 s (1,454 irreducible k-points) on 4 vCPUs (Intel Xeon), summing to 17 s.", "Together these used 53 vCPU-minutes."]}}